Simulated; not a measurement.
{"material": "R-3m CdCN₂(11-20) on Pbcm CaNb₂O₄(010)", "family": "junctions of semiconductors and insulators", "design": {"substrate": "CaNb2O4", "film": "CdCN2", "fit": 1}, "method": "One abrupt interface between two stoichiometric slabs in vacuum, at 0 K, with the film strained to the substrate. Indices are on the axes of each space group's standard setting. Each crystal was relaxed beforehand in r²SCAN+rVV10 in VASP. The learned potential PET-MAD ranked its faces and endings, and with D3 chose the arrangement, and but for magnetic metals and some other magnets set the film's thinning and inner displacements and each slab's far face, which DFT holds as they are. r²SCAN+rVV10 in our DFT code (PAW, 480 eV, dipole correction) relaxed up to 6 Å on each side of the interface, and the same atoms of each slab alone, for up to three pairs of endings. The values are those of the pair with the highest work of separation less the cost of its two cuts, which is the potential's less what the bare slabs gain in DFT. Band edges are those of the unstrained bulk crystals in HSE06, plus any spin–orbit shift from r²SCAN in VASP, lined up by the atoms' potentials in each slab's middle, and followed to the interface along any field there.", "check_against_measurements": {"summary": "The valence offsets were compared with published measurements on 103 pairs, whatever face was measured, and the conduction offsets on 40, many of them derived from measured gaps. They were 0.91 and 0.93 eV off (root mean square). Half of the valence offsets were within 0.38 eV, but 19 missed by over 1 eV, and the worst by 3.9 eV. Sorted afterwards, those with a face that is said to be made neutral by a partly filled plane, or with a warning of a field, did no better than predicting no change, and those with a gap of over 6 eV were about 1.2 eV off. The work and the dipole are unchecked. About a fifth of the library was added after this comparison: most of its magnets, ordered alloys and semimetals, every crystal of over 24 atoms, and those with Pr, Nd or a noble gas.", "properties": {"valence offset": {"bar": "missed, with a mean error in a change of 0.92 eV, against a bar of 0.35 and 1.76 for predicting no change", "least_change_taken_as_resolved": "0.95 eV"}, "conduction offset": {"bar": "missed, with a mean error in a change of 0.70 eV, against a bar of 0.35 and 1.42 for predicting no change", "least_change_taken_as_resolved": "0.95 eV"}}}, "known_limit": "Our DFT code often warns that a k-mesh, which is shifted off Γ, lacks the crystal's symmetry. For 107 bulk crystals with that warning, the HSE06 gaps were within 0.1 eV of VASP's. Its effect on the slabs is untested.", "warnings": ["Only those faces of CaNb₂O₄ that have small cells were tried, so it may have one of lower energy.", "Nothing tests how far the two crystals would react in time, or whether this interface could be grown. Other faces, endings or oxygen contents can give very different values."], "caution": "Some of these results are doubtful; see the notes after them.", "substrate": {"formula": "CaNb2O4", "space_group": "Pbcm", "lattice_lengths_A": [5.048, 11.88, 5.831], "face": "(010)", "cells_in_the_ending": 1, "outer_planes_before_relaxing": "Ca, O₄ at 1.7 Å, Nb₄ at 3.0 Å (the cut goes through a plane of Ca₂, and leaves it partly filled, with Ca)", "on_the_relaxed_bare_face": "each element's outermost atom lies at a depth of 0.0 Å for Ca, 1.5 Å for O and 2.7 Å for Nb", "hse06_gap_eV": 2.09, "r2scan_rvv10_gap_without_spin_orbit_coupling_eV": 1.5, "spin_orbit_coupling_included": true, "bare_ionisation_energy_eV": 2.47, "bare_electron_affinity_eV": 0.38}, "film": {"formula": "CdCN2", "space_group": "R-3m", "lattice_lengths_A": [3.533, 3.533, 14.586], "face": "(11-20)", "cells_in_the_ending": 1, "outer_planes_before_relaxing": "CdCN₂, CdCN₂ at 1.8 Å", "on_the_relaxed_bare_face": "each element's outermost atom lies at a depth of 0.0 Å for C, 0.0 Å for N and 0.2 Å for Cd", "note": "The lattice lengths are the unstrained crystal's, and the bare levels the strained film's.", "hse06_gap_eV": 3.6, "r2scan_rvv10_gap_without_spin_orbit_coupling_eV": 2.73, "spin_orbit_coupling_included": true, "bare_ionisation_energy_eV": 5.46, "bare_electron_affinity_eV": 1.86}, "fit": "2 cells of CdCN₂(11-20) on 2 of CaNb₂O₄(010), with [1-10-1] along [100], in 58.9 Å² and 200 atoms; the film is strained by +4.0% and −4.9% in the plane and +1.4% along its normal", "values": {"valence_offset_eV": -2.08, "conduction_offset_eV": -0.58, "work_of_separation_J_per_m2": 1.19, "shortest_distance_across_A": 2.38, "interface_dipole_eV": 0.9, "alignment": "staggered (type II), with the lower conduction edge in CdCN₂ and the higher valence edge in CaNb₂O₄"}, "standard_errors": {}, "definitions": {"valence_offset_eV": "The film's valence edge less the substrate's.", "conduction_offset_eV": "The film's conduction edge less the substrate's.", "work_of_separation_J_per_m2": "The energy to part the interface into two relaxed slabs, with the film still strained.", "shortest_distance_across_A": "The shortest distance between an atom of the substrate and one of the film.", "interface_dipole_eV": "How far joining raises the film's levels against the substrate's, from where a common vacuum level puts them."}, "search": ["the learned potential PET-MAD, with D3's dispersion, relaxed 32 placings of 2 pairs of endings, and has a work of separation of 1.62 J/m² for this one", "CaNb₂O₄ ends, before relaxing and in one cell of its face, in Ca, O₄ at 1.7 Å, Nb₄ at 3.0 Å (the cut goes through a plane of Ca₂, and leaves it partly filled, with Ca)", "CdCN₂ ends, before relaxing and in one cell of its face, in CdCN₂, CdCN₂ at 1.8 Å"], "other_endings": ["in the same DFT with CaNb₂O₄ ending in Ca, O₄ at 1.6 Å, Nb₄ at 2.9 Å (the cut goes through a plane of Ca₂, and leaves it partly filled, with Ca), which ranks 0.08 J/m² behind: valence offset −2.06 eV, conduction offset −0.56 eV, dipole +0.98 eV and work of separation 0.97 J/m², with a bare ionisation energy of 2.42 eV for CaNb₂O₄ and C–Ca nearest across (its joined cell's furthest atom, of C, moved 0.34 Å; less sure, for states deep in a bare slab's gap and an unsettled relaxation)"], "bonding": "shortest distance across 2.38 Å (N–Ca, the film's atom first); contacts within 1.17 times their covalent radii and 0.7 Å of both atoms' shortest: N–Ca 6.8 per nm² at 2.38–2.42 Å", "structure": {"cell_A": [[5.048, 0.0, 0.0], [0.0, 11.662, 0.0], [0.0, 0.0, 57.6]], "symbols": "Ca O O O O Nb Nb Nb Nb O O O O Ca Ca O O O O Nb Nb Nb Nb O O O O Ca Ca O O O O Nb Nb Nb Nb O O O O Ca Ca O O O O Nb Nb Nb Nb O O O O Ca Ca O O O O Nb Nb Nb Nb O O O O Ca Ca O O O O Nb Nb Nb Nb O O O O Ca Ca O O O O Nb Nb Nb Nb O O O O Ca Ca O O O O Nb Nb Nb Nb O O O O Ca Cd C N N Cd C N N Cd C N N Cd C N N Cd C N N Cd C N N Cd C N N Cd C N N Cd C N N Cd C N N Cd C N N Cd C N N Cd C N N Cd C N N Cd C N N Cd C N N Cd C N N Cd C N N Cd C N N Cd C N N Cd C N N Cd C N N", "substrate_atoms": 112, "positions_from_the_learned_potential_A": [[4.24, 1.46, 7.19], [0.02, 2.86, 8.7], [0.02, 0.05, 8.7], [2.58, 4.37, 8.69], [2.6, 1.46, 8.69], [4.24, 4.37, 9.92], [1.73, 11.65, 9.95], [1.73, 2.93, 9.95], [4.23, 1.46, 10.07], [2.58, 4.37, 11.22], [2.53, 1.46, 11.28], [0.04, 2.96, 11.32], [0.04, 5.79, 11.32], [0.97, 1.46, 12.89], [4.08, 4.37, 12.98], [5.01, 2.89, 14.57], [5.01, 0.03, 14.57], [2.49, 4.37, 14.6], [2.46, 1.46, 14.64], [0.8, 4.37, 15.86], [3.31, 0.0, 15.91], [3.31, 2.92, 15.91], [0.8, 1.46, 15.95], [2.46, 4.37, 17.17], [2.49, 1.46, 17.22], [5.01, 2.94, 17.24], [5.01, 5.8, 17.24], [4.08, 1.46, 18.83], [0.97, 4.37, 18.92], [0.04, 2.89, 20.51], [0.04, 0.03, 20.51], [2.56, 4.37, 20.54], [2.59, 1.46, 20.58], [4.24, 4.37, 21.8], [1.74, 0.0, 21.85], [1.74, 2.92, 21.85], [4.24, 1.46, 21.89], [2.59, 4.37, 23.11], [2.56, 1.46, 23.16], [0.04, 2.94, 23.18], [0.04, 5.8, 23.18], [0.97, 1.46, 24.77], [4.08, 4.37, 24.86], [5.02, 2.89, 26.44], [5.01, 0.04, 26.42], [2.47, 4.37, 26.45], [2.46, 1.44, 26.5], [0.8, 4.38, 27.74], [3.32, 0.01, 27.78], [3.3, 2.89, 27.74], [0.81, 1.46, 27.83], [2.46, 4.38, 29.01], [2.49, 1.46, 29.05], [4.98, 2.94, 29.04], [4.97, 5.81, 29.05], [4.05, 4.32, 30.55], [4.24, 7.3, 7.19], [0.02, 8.69, 8.7], [0.02, 5.89, 8.7], [2.58, 10.2, 8.69], [2.6, 7.29, 8.69], [4.24, 10.2, 9.92], [1.73, 5.82, 9.95], [1.73, 8.76, 9.95], [4.23, 7.29, 10.07], [2.58, 10.2, 11.22], [2.53, 7.29, 11.28], [0.04, 8.79, 11.32], [0.04, 11.62, 11.32], [0.97, 7.29, 12.89], [4.08, 10.2, 12.98], [5.01, 8.72, 14.57], [5.01, 5.86, 14.57], [2.49, 10.2, 14.6], [2.46, 7.29, 14.64], [0.8, 10.2, 15.86], [3.31, 5.83, 15.91], [3.31, 8.75, 15.91], [0.8, 7.29, 15.95], [2.46, 10.2, 17.17], [2.49, 7.29, 17.22], [5.01, 8.77, 17.24], [5.01, 11.63, 17.24], [4.08, 7.29, 18.83], [0.97, 10.2, 18.92], [0.04, 8.72, 20.51], [0.04, 5.86, 20.51], [2.56, 10.2, 20.54], [2.59, 7.29, 20.58], [4.24, 10.2, 21.8], [1.74, 5.83, 21.85], [1.74, 8.75, 21.85], [4.24, 7.29, 21.89], [2.59, 10.2, 23.11], [2.56, 7.29, 23.16], [0.04, 8.77, 23.18], [0.04, 11.63, 23.18], [0.97, 7.29, 24.77], [4.08, 10.2, 24.86], [5.01, 8.71, 26.42], [5.02, 5.86, 26.44], [2.51, 10.2, 26.45], [2.46, 7.31, 26.5], [0.82, 10.2, 27.66], [3.3, 5.85, 27.75], [3.32, 8.73, 27.78], [0.81, 7.29, 27.84], [2.47, 10.2, 29.0], [2.5, 7.29, 29.04], [5.04, 8.81, 29.03], [5.03, 11.61, 29.03], [0.92, 10.26, 30.6], [0.01, 7.25, 50.17], [1.28, 4.33, 50.41], [2.24, 3.56, 50.41], [0.32, 5.1, 50.37], [3.79, 4.34, 48.74], [2.52, 7.25, 48.54], [3.57, 6.62, 48.54], [4.0, 2.06, 48.51], [5.03, 7.26, 46.79], [1.25, 4.35, 46.82], [2.35, 3.8, 46.84], [0.15, 4.89, 46.82], [3.77, 4.35, 45.03], [2.51, 7.26, 45.03], [3.63, 6.77, 45.04], [3.91, 1.92, 45.03], [5.03, 7.26, 43.24], [1.24, 4.35, 43.24], [2.37, 3.86, 43.24], [0.12, 4.84, 43.24], [3.77, 4.35, 41.45], [2.51, 7.26, 41.45], [3.63, 6.77, 41.45], [3.91, 1.92, 41.45], [5.03, 7.26, 39.66], [1.24, 4.35, 39.66], [2.37, 3.86, 39.66], [0.12, 4.84, 39.66], [3.77, 4.35, 37.87], [2.51, 7.26, 37.87], [3.63, 6.77, 37.87], [3.91, 1.92, 37.87], [5.03, 7.26, 36.14], [1.25, 4.35, 36.03], [2.33, 3.78, 36.02], [0.17, 4.93, 36.03], [3.8, 4.33, 34.33], [2.51, 7.26, 34.2], [3.55, 6.61, 34.21], [3.97, 2.03, 34.25], [5.04, 7.23, 32.66], [1.4, 4.35, 32.34], [2.41, 3.64, 32.28], [0.39, 5.03, 32.4], [2.54, 1.42, 50.17], [3.81, 10.16, 50.41], [4.76, 9.39, 50.41], [2.85, 10.93, 50.37], [1.26, 10.17, 48.74], [5.05, 1.42, 48.54], [1.04, 0.79, 48.54], [1.48, 7.89, 48.51], [2.51, 1.43, 46.79], [3.77, 10.18, 46.82], [4.87, 9.63, 46.84], [2.67, 10.72, 46.82], [1.24, 10.18, 45.03], [5.03, 1.43, 45.03], [1.1, 0.94, 45.04], [1.38, 7.76, 45.03], [2.51, 1.43, 43.24], [3.77, 10.18, 43.24], [4.89, 9.69, 43.24], [2.65, 10.67, 43.24], [1.24, 10.18, 41.45], [5.03, 1.43, 41.45], [1.1, 0.94, 41.45], [1.38, 7.76, 41.45], [2.51, 1.43, 39.66], [3.77, 10.18, 39.66], [4.89, 9.69, 39.66], [2.65, 10.67, 39.66], [1.24, 10.18, 37.87], [5.03, 1.43, 37.87], [1.1, 0.94, 37.87], [1.38, 7.76, 37.87], [2.5, 1.43, 36.15], [3.77, 10.17, 36.03], [4.85, 9.6, 36.02], [2.69, 10.75, 36.04], [1.25, 10.18, 34.34], [5.03, 1.43, 34.24], [1.05, 0.82, 34.24], [1.46, 7.9, 34.2], [2.52, 1.43, 32.65], [3.58, 10.12, 32.34], [4.58, 9.41, 32.37], [2.58, 10.86, 32.31]], "relaxed_positions_A": [[4.24, 1.46, 7.19], [0.02, 2.86, 8.7], [0.02, 0.05, 8.7], [2.58, 4.37, 8.69], [2.6, 1.46, 8.69], [4.24, 4.37, 9.92], [1.73, 11.65, 9.95], [1.73, 2.93, 9.95], [4.23, 1.46, 10.07], [2.58, 4.37, 11.22], [2.53, 1.46, 11.28], [0.04, 2.96, 11.32], [0.04, 5.79, 11.32], [0.97, 1.46, 12.89], [4.08, 4.37, 12.98], [5.01, 2.89, 14.57], [5.01, 0.03, 14.57], [2.49, 4.37, 14.6], [2.46, 1.46, 14.64], [0.8, 4.37, 15.86], [3.31, 0.0, 15.91], [3.31, 2.92, 15.91], [0.8, 1.46, 15.95], [2.46, 4.37, 17.17], [2.49, 1.46, 17.22], [5.01, 2.94, 17.24], [5.01, 5.8, 17.24], [4.08, 1.46, 18.83], [0.97, 4.37, 18.92], [0.04, 2.89, 20.51], [0.04, 0.03, 20.51], [2.56, 4.37, 20.54], [2.59, 1.46, 20.58], [4.24, 4.37, 21.8], [1.74, 0.0, 21.85], [1.74, 2.92, 21.85], [4.24, 1.46, 21.89], [2.59, 4.37, 23.11], [2.56, 1.46, 23.16], [0.04, 2.94, 23.18], [0.04, 5.8, 23.18], [0.97, 1.46, 24.77], [4.08, 4.37, 24.86], [5.02, 2.9, 26.44], [5.0, 0.04, 26.42], [2.49, 4.37, 26.47], [2.44, 1.45, 26.51], [0.83, 4.37, 27.75], [3.31, 0.01, 27.79], [3.3, 2.89, 27.76], [0.79, 1.46, 27.83], [2.49, 4.37, 29.01], [2.49, 1.45, 29.04], [4.98, 2.95, 29.03], [4.98, 5.79, 29.05], [4.11, 4.33, 30.59], [4.24, 7.3, 7.19], [0.02, 8.69, 8.7], [0.02, 5.89, 8.7], [2.58, 10.2, 8.69], [2.6, 7.29, 8.69], [4.24, 10.2, 9.92], [1.73, 5.82, 9.95], [1.73, 8.76, 9.95], [4.23, 7.29, 10.07], [2.58, 10.2, 11.22], [2.53, 7.29, 11.28], [0.04, 8.79, 11.32], [0.04, 11.62, 11.32], [0.97, 7.29, 12.89], [4.08, 10.2, 12.98], [5.01, 8.72, 14.57], [5.01, 5.86, 14.57], [2.49, 10.2, 14.6], [2.46, 7.29, 14.64], [0.8, 10.2, 15.86], [3.31, 5.83, 15.91], [3.31, 8.75, 15.91], [0.8, 7.29, 15.95], [2.46, 10.2, 17.17], [2.49, 7.29, 17.22], [5.01, 8.77, 17.24], [5.01, 11.63, 17.24], [4.08, 7.29, 18.83], [0.97, 10.2, 18.92], [0.04, 8.72, 20.51], [0.04, 5.86, 20.51], [2.56, 10.2, 20.54], [2.59, 7.29, 20.58], [4.24, 10.2, 21.8], [1.74, 5.83, 21.85], [1.74, 8.75, 21.85], [4.24, 7.29, 21.89], [2.59, 10.2, 23.11], [2.56, 7.29, 23.16], [0.04, 8.77, 23.18], [0.04, 11.63, 23.18], [0.97, 7.29, 24.77], [4.08, 10.2, 24.86], [5.0, 8.71, 26.43], [5.01, 5.85, 26.45], [2.51, 10.2, 26.47], [2.44, 7.3, 26.52], [0.82, 10.2, 27.68], [3.3, 5.86, 27.76], [3.31, 8.74, 27.79], [0.79, 7.29, 27.84], [2.44, 10.21, 29.01], [2.49, 7.29, 29.03], [5.03, 8.82, 29.03], [5.02, 11.6, 29.02], [0.86, 10.27, 30.65], [0.02, 7.23, 50.16], [1.29, 4.31, 50.4], [2.25, 3.54, 50.4], [0.33, 5.08, 50.36], [3.8, 4.32, 48.73], [2.53, 7.23, 48.53], [3.57, 6.6, 48.53], [4.01, 2.04, 48.5], [5.04, 7.24, 46.78], [1.26, 4.32, 46.81], [2.36, 3.78, 46.83], [0.16, 4.87, 46.81], [3.78, 4.33, 45.02], [2.52, 7.24, 45.02], [3.64, 6.75, 45.02], [3.92, 1.9, 45.02], [5.04, 7.24, 43.23], [1.25, 4.33, 43.23], [2.37, 3.83, 43.23], [0.13, 4.82, 43.23], [3.78, 4.33, 41.44], [2.52, 7.24, 41.44], [3.64, 6.75, 41.44], [3.92, 1.9, 41.44], [5.04, 7.24, 39.65], [1.25, 4.33, 39.65], [2.37, 3.83, 39.65], [0.13, 4.82, 39.65], [3.78, 4.33, 37.86], [2.52, 7.24, 37.86], [3.64, 6.75, 37.86], [3.92, 1.9, 37.86], [5.04, 7.24, 36.12], [1.28, 4.34, 36.08], [2.37, 3.79, 36.06], [0.18, 4.89, 36.08], [3.85, 4.28, 34.29], [2.51, 7.25, 34.37], [3.57, 6.64, 34.37], [3.96, 2.01, 34.2], [5.04, 7.25, 32.72], [1.45, 4.65, 32.44], [2.53, 4.1, 32.38], [0.31, 5.13, 32.5], [2.54, 1.4, 50.16], [3.81, 10.14, 50.4], [4.77, 9.37, 50.4], [2.86, 10.91, 50.36], [1.27, 10.15, 48.73], [5.06, 1.4, 48.53], [1.05, 0.77, 48.53], [1.49, 7.87, 48.5], [2.52, 1.41, 46.78], [3.78, 10.16, 46.81], [4.88, 9.61, 46.83], [2.68, 10.7, 46.81], [1.25, 10.16, 45.02], [5.04, 1.41, 45.02], [1.11, 0.92, 45.02], [1.39, 7.73, 45.02], [2.51, 1.41, 43.23], [3.78, 10.16, 43.23], [4.9, 9.67, 43.23], [2.65, 10.65, 43.23], [1.25, 10.16, 41.44], [5.04, 1.41, 41.44], [1.11, 0.92, 41.44], [1.39, 7.73, 41.44], [2.51, 1.41, 39.65], [3.78, 10.16, 39.65], [4.9, 9.67, 39.65], [2.65, 10.65, 39.65], [1.25, 10.16, 37.86], [5.04, 1.41, 37.86], [1.11, 0.92, 37.86], [1.39, 7.73, 37.86], [2.52, 1.42, 35.99], [3.75, 10.15, 36.08], [4.85, 9.6, 36.09], [2.65, 10.7, 36.07], [1.17, 10.21, 34.3], [5.04, 1.42, 34.25], [1.08, 0.83, 34.22], [1.45, 7.86, 34.36], [2.56, 1.45, 32.18], [3.55, 9.84, 32.45], [4.69, 9.36, 32.52], [2.49, 10.42, 32.38]], "largest_force_eV_per_A": 0.515}, "notes_on_the_results": {"warnings": ["Alone, the slab of CaNb₂O₄ has states deep in its gap, as a face that isn't fully reconstructed does. Its bare levels, the dipole and the work may therefore be far from a real surface's, and so may the line-up where the crystals hardly bond.", "The joined cell has next to no gap in r²SCAN, so the offsets depend on how the states there are filled.", "The joined cell has rearranged, moving an atom of Ca in CaNb₂O₄ by 1.9 Å, and another search could end elsewhere.", "Alone, the slab of CaNb₂O₄ has rearranged, moving an atom of Ca by 1.9 Å, much as in the joined cell. Its bare levels are that slab's, and the work is measured against it.", "Relaxation hadn't settled in the joined cell (0.52 eV/Å)."]}, "run_times": ["structure search with the learned potential PET-MAD and D3 (200 atoms): 739 s on 16 vCPUs (AMD EPYC).", "r²SCAN+rVV10 potentials and edges of a bulk crystal in our DFT code, 2 runs (4 to 28 atoms): 4 to 12 s each on 16 vCPUs (AMD EPYC, Intel Xeon).", "HSE06 band edges of a bulk crystal in our DFT code (28 atoms): 9 s on 60 vCPUs (AMD EPYC).", "HSE06 band edges of a bulk crystal in our DFT code (4 atoms): 6 s on 16 vCPUs (AMD EPYC).", "r²SCAN+rVV10 relaxation of a slab in our DFT code, 8 runs (112 to 200 atoms): 449 to 6,318 s each on 16 vCPUs (AMD EPYC, Intel Xeon).", "r²SCAN+rVV10 single point of a slab in our DFT code, 4 runs (112 to 200 atoms): 330 to 1,520 s each on 16 vCPUs (AMD EPYC, Intel Xeon).", "r²SCAN+rVV10 relaxation of a slab in our DFT code (88 atoms): 156 s on 16 vCPUs (AMD EPYC).", "r²SCAN+rVV10 single point of a slab in our DFT code (88 atoms): 26 s on 16 vCPUs (AMD EPYC)."]}